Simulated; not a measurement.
{"formula": "Cm2SiI2", "space_group": "P-3m1", "property": "orbital make-up of the electronic states", "method": {"name": "r²SCAN+rVV10, with Löwdin's projections of the states", "program": "our DFT code", "known_error": "In our tests on 61 crystals, our DFT code and VASP agreed within 0.05 eV on a centre and 1 point on a share nine times in ten, but another choice of orbitals often changes a share by 10 to 60% of itself, and typically moves a centre by 0.1 eV, or by 0.3 for an early metal's d and 0.7 for a metal's p."}, "notes": ["Our DFT code projects the states on free atoms' orbitals, made orthogonal by Löwdin's method, and our own script averages over energy, so counts and shares are approximate.", "A shell's centre is the mean energy of the middle 80% of its filled states, over all its element's atoms, and its marks are the means around their 10% and 90% points. Its count includes its share of the bonds, so a formally empty shell has one too.", "Energies are from the Fermi level, and states are counted down to −12 eV, or −17 for Cm 6d, Si 3p and I 5p. A shell may have gaps between its marks, so its centre is a mean and needn't be a level. Weight in a distant band can pull a mark far out, and the centre too.", "In reality the 5f states of Cm are much changed by spin–orbit coupling and by correlation, which are left out, so their figures are only a rough guide.", "Densities of states are of both spins, and are converged to about 5%, except beside narrow peaks and in dips. Those at the Fermi level are averaged over about 0.1 eV, so beside a steep edge they take in its tail.", "The rest of the states lies in shells that aren't named, such as most elements' outer s, or in no orbital, as between the atoms. Most metals' empty p shells aren't projected on, so their neighbours' counts and shares take in part of that weight.", "The d shell of Cm is wide enough to take in part of the neighbours' states, so its weight in the filled states and at the Fermi level can be too high.", "These states are calculated without spin–orbit coupling, which would split I 5p.", "The remaining notes are on the crystal's structure and ground state.", "Nearly all the compounds of Cm from which the hull is built are copies of like elements' compounds, so a missing competing phase is likelier than usual.", "Without a U, r²SCAN+rVV10 can turn an insulating oxide or halide with moments into a metal."], "caution": "The crystal's structure or ground state is in some doubt; see the notes after the results.", "structure": {"cell": {"a": 4.259, "c": 10.719}, "sites": [["Cm", "2d", "1/3", "2/3", 0.1488], ["Si", "1a", 0, 0, 0], ["I", "2d", "1/3", "2/3", 0.6608]], "relaxed_in": "r²SCAN+rVV10", "starting_structure": "a guess, made by putting other elements into another crystal's structure, with its cell estimated from like compounds, by learned potentials and a fit to DFT's volumes"}, "values": {"filled_shells": {"Cm 6d": {"electrons_per_atom": 2.0, "centre_eV": null, "lower_mark_eV": null, "upper_mark_eV": -0.6}, "Cm 5f": {"electrons_per_atom": 7.1, "centre_eV": -3.41, "lower_mark_eV": -3.7, "upper_mark_eV": -3.0}, "Si 3p": {"electrons_per_atom": 3.1, "centre_eV": -1.13, "lower_mark_eV": -2.9, "upper_mark_eV": -0.5}, "I 5p": {"electrons_per_atom": 5.2, "centre_eV": -3.44, "lower_mark_eV": -4.5, "upper_mark_eV": -2.3}}, "states_at_the_fermi_level_per_eV_per_atom": 0.12, "mean_states_per_eV_per_atom_in_ranges_from_the_fermi_level": {"−1.5 to 0 eV": 0.65, "−0.3 to 0 eV": 0.16, "0 to 0.3 eV": 0.09, "0 to 1.5 eV": 0.33}, "shares_at_the_fermi_level_percent": {"Cm 6d": 55, "Si 3p": 26, "I 5p": 14, "Cm 5f": 3, "the rest": 2}, "states_at_the_fermi_level_per_eV_per_atom_of_its_element": {"Cm 6d": 0.16, "Cm 5f": 0.01, "Si 3p": 0.15, "I 5p": 0.04}}, "ground_state": {"method": "r²SCAN+rVV10", "program": "our DFT code", "energy_above_hull_meV_per_atom": 0, "magnetic_order": "ferromagnetic", "kind_of_order_is_decided_in_this_method": false}, "notes_on_the_results": {"notes": ["Part of Cm 6d lies far down, among the s bands, which pull its lower mark down to −8.5 eV, and can pull its centre too, which comes out at −2.67 eV, so neither is given as a value.", "Within 1.5 eV of the Fermi level the density of states, per eV and atom and averaged over about 0.1 eV, is highest (1.28) at the upper end of that range. Within 1.5 eV of the Fermi level it is lowest (0.082) at +0.20 eV.", "The remaining notes are on the crystal's structure and ground state.", "The magnetic order is undecided, since the lowest states are too close to rank with confidence.", "r²SCAN+rVV10 can choose the wrong magnetic order in a metal."]}, "run_times": {"this_property": ["Our DFT code, r²SCAN+rVV10 single point with density of states (5 atoms, 400 k-points, 1,944-point k-mesh for the density of states, spin-polarised): 41 s on 16 vCPUs (Intel Xeon)."]}}